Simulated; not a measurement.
{"property": "how strain changes a point defect's energies", "host": "monoclinic ZrO2", "formula": "ZrO2", "defect": "Ga on a site of Zr", "symbol": "Ga_Zr", "method": "Plane-wave PAW DFT, in a supercell of 144 sites with one k-point away from Γ, Gaussian smearing of 0.01 eV and no symmetry, at 0 K and without vibrations, dispersion or spin–orbit coupling. Each charge starts from its own lowest site, structure and spin, which a search of many sites, rebonded shapes and random moves had found in r²SCAN and HSE06, without strain and with an older build. HSE06 relaxed the atoms to 0.005 eV/Å without strain, and to 0.01 at each strain of the series. DD-r²SCAN and r²SCAN each moved the atoms again, without strain. Each method has its own lattice and elastic constants, and its cutoff's middle is 510 eV in HSE06, 570 eV in DD-r²SCAN and 570 eV in r²SCAN. DD-r²SCAN is a dielectric-dependent global hybrid on r²SCAN, whose 20.6% of exact exchange is the inverse of r²SCAN's optical permittivity. Each relaxed cell was searched for lower electronic states. A strained one starts from the unstrained structure and magnetic order, so another form may come lower under strain. Dipoles come from the stress less the perfect supercell's, averaged over the defect's own symmetry. Charged formation energies have Kumagai and Oba's correction, with r²SCAN's static permittivity and its slope in the strain. Their dipoles take the band edge's own slope, in place of the program's estimated offset.", "known_error": "Against measurements, and as a share of their mean size, HSE06 missed the volumes of 12 dopants in Si, Ge, GaAs and diamond by 20% on average, the pressure shifts of 16 levels in Si, Ge, GaAs and InP by 19%, and the traceless dipoles of 6 defects in Si and diamond by 26%, with every clear sign right. Most of those levels' shifts are largely the band's own. No other host was checked, and so no oxide or nitride.", "definitions": "Strain and stress are positive in tension. The conventional cell's a lies along x and its b in the plane of x and y, and tensors are listed as xx, yy, zz, yz, xz and xy. The elastic dipole is minus the formation energy's slope in the strain, with the atoms' chemical potentials fixed. The relaxation volume is that energy's slope in the pressure, where 1 Å³ is 6.24 meV/GPa. It's the crystal's change of volume at a fixed number of sites. An atom's listed neighbours are only its nearest, and may leave out bonds that are over about a tenth longer. A charged defect's values depend on where its electrons go, and have the Fermi level tied to the valence band's top unless they name the conduction band. Where a strain splits either edge, dipoles and slopes take its mean, while the series takes the highest valence state and the lowest conduction one. Under biaxial strain the crystal is a film on the named plane with a free face, and under uniaxial stress a bar along the named direction with free sides, both by linear elasticity. The values hold only for the printed form and its copies under the host's symmetry. Any form on an unlike site or along an unlike bond wasn't strained, though it can lie close in energy and have slopes of the other sign.", "notes": ["By the search it can also take the charge 0, +1 and +2, at which it wasn't strained."], "host_crystal": {"space_group": "P2_1/c", "a_b_c_Å": {"HSE06": [5.15, 5.197, 5.323], "DD-r²SCAN": [5.135, 5.199, 5.305], "r²SCAN": [5.153, 5.225, 5.33]}, "β_in_HSE06_degrees": 99.6, "volume_per_atom_Å3": {"HSE06": 11.71, "DD-r²SCAN": 11.65, "r²SCAN": 11.8}, "bulk_modulus_GPa": {"HSE06": 203, "DD-r²SCAN": 185, "r²SCAN": 176}, "elastic_constants_in_HSE06_GPa": {"C11": 344, "C12": 177, "C13": 107, "C15": 45, "C22": 393, "C23": 170, "C25": -6, "C33": 293, "C35": 1, "C44": 87, "C46": -10, "C55": 92, "C66": 130}, "band_gap_eV": {"HSE06": 5.3, "DD-r²SCAN": 6.02, "r²SCAN": 4.15}, "gap_under_pressure_meV_per_GPa": {"HSE06": -3.6, "DD-r²SCAN": 1.9, "r²SCAN": 0.8}, "dipole_to_add_per_unit_charge_for_the_conduction_band_in_HSE06_eV": [0.1, 3.7, -3.5, 0.0, -2.1, 0.0]}, "states": [{"charge": -1, "net_spin_μB": 0, "structure_in_HSE06": {"point_group_within_0.1_Å": "1", "in_words": "One Ga has 5 O at 1.92 to 2.10 Å and 1 O at 2.27 Å, and lies 0.18 Å from a site of Zr, which in the perfect crystal has 7 neighbours at a mean 2.15 Å.", "nearest_atoms_Å": ["Ga 0.00 0.00 0.00", "O -1.58 1.07 -0.22", "O -0.98 -1.48 0.85", "O -0.66 -0.72 -1.79", "O 0.78 1.25 1.44", "O 1.61 -1.10 -0.78", "O 1.23 1.52 -1.14"]}, "Bader_charges_and_volumes_in_HSE06": "Ga +2.04 e and 7.5 Å³; the perfect host's O -1.36 e and 12.7 Å³; the perfect host's Zr +2.73 e and 9.8 Å³", "elastic_dipole_eV": {"HSE06": [-1.2, -8.0, -2.2, -1.4, 1.5, -3.1], "DD-r²SCAN": [-1.0, -9.7, -0.9, -1.3, 1.3, -3.4], "r²SCAN": [-0.7, -9.0, -0.7, -1.2, 1.4, -3.2]}, "relaxation_volume_Å3": {"HSE06": -2.2, "DD-r²SCAN": -1.2, "r²SCAN": -1.1}, "relaxation_volume_with_the_Fermi_level_at_the_conduction_band_Å3": {"HSE06": -1.7, "DD-r²SCAN": -1.5, "r²SCAN": -1.2}, "slopes_of_the_formation_energy": {"meV_per_%_of_biaxial_strain": {"(0 0 1)": {"HSE06": 79, "DD-r²SCAN": 103, "r²SCAN": 94}}, "meV_per_%_of_strain_under_uniaxial_stress": {"[1 0 0]": {"HSE06": -15, "DD-r²SCAN": -26, "r²SCAN": -24}}}}], "agreement_of_the_methods": "Each of the defect's volumes and slopes has 3 methods. Of the 4 that aren't close to zero, they agree on every sign, and their range is a median 34% of the largest size. With r²SCAN in a supercell of 288 sites with its own shape and k-point, the relaxation volume of the charge -1 is -1.3 Å³ against -1.1, which differs by 1% of the host's volume per atom. Its dipole's components change by up to 0.2 eV and its principal values by 0.2, of at most 10.1.", "series_in_HSE06": {"hydrostatic_pressure": {"volume_change_%": [-1.5, 0.0, 1.5], "pressure_GPa": [2.91, 0.0, -3.05], "band_gap_eV": [5.294, 5.296, 5.311], "charge_-1": {"change_in_formation_energy_meV": [-34, 0, 45], "mean_distance_from_Ga_to_its_5_nearest_O_Å": [2.018, 2.017, 2.016]}}, "biaxial_strain_on_(0 0 1)": {"strain_%": [-2.0, -1.0, 0.0, 1.0, 2.0], "stress_GPa": [-8.19, -4.09, 0.0, 3.97, 7.74], "volume_change_per_unit_strain": 1.05, "band_gap_eV": [5.553, 5.396, 5.296, 5.226, 5.17], "rise_of_the_valence_top_beyond_its_mean_slope_meV": [-42, -12, 0, -10, -36], "charge_-1": {"change_in_formation_energy_meV": [-159, -79, 0, 73, 129], "mean_distance_from_Ga_to_its_5_nearest_O_Å": [1.997, 2.008, 2.017, 2.022, 2.025]}}, "uniaxial_stress_along_[1 0 0]": {"strain_%": [-1.0, 0.0, 1.0], "stress_GPa": [-2.3, 0.0, 2.43], "volume_change_per_unit_strain": 0.47, "band_gap_eV": [5.296, 5.296, 5.285], "charge_-1": {"change_in_formation_energy_meV": [16, 0, -13], "mean_distance_from_Ga_to_its_5_nearest_O_Å": [2.017, 2.017, 2.018]}}}, "run_times": ["HSE06 relaxation and search for lower states of the perfect supercell, in the DFT code (144 atoms): 37 s on one H200.", "HSE06 relaxation and search for lower states, in the DFT code (144 atoms): 30 s on one H200.", "HSE06 relaxations and searches for lower states under strain of the perfect supercell, in the DFT code, 2 runs (144 atoms): 54 to 107 s each on one H100.", "HSE06 relaxations and searches for lower states under strain of the perfect supercell, in the DFT code (144 atoms): 51 s on one H200.", "HSE06 relaxations and searches for lower states under strain, in the DFT code (144 atoms): 185 s on one H200.", "DD-r²SCAN relaxation and search for lower states of the perfect supercell, in the DFT code (144 atoms): 49 s on one H200.", "DD-r²SCAN relaxation and search for lower states, in the DFT code (144 atoms): 45 s on one H200.", "r²SCAN relaxation and search for lower states of the perfect supercell, in the DFT code (144 atoms): 147 s on 8 vCPUs (AMD EPYC).", "r²SCAN relaxation and search for lower states, in the DFT code (144 atoms): 242 s on 8 vCPUs (Intel Xeon).", "r²SCAN relaxation and search for lower states of the perfect supercell, in the DFT code (288 atoms): 646 s on 32 vCPUs (Intel Xeon).", "r²SCAN relaxation and search for lower states, in the DFT code (288 atoms): 362 s on 32 vCPUs (Intel Xeon)."]}